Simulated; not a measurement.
{"formula": "CaAsO3", "space_group": "P-1", "property": "elastic stiffness", "method": {"name": "r²SCAN, from the stresses under strains of about 1% with the atoms relaxed, at 0 K", "program": "dft", "known_error": "In our tests of r²SCAN on semiconductors and insulators without moments, the bulk modulus was typically 6% from the measured one (167 crystals), and the shear modulus 4%, mostly too high (57)."}, "notes": ["The constants are the independent ones, in Voigt's notation, with x along a and y in the plane of a and b.", "The first three moduli are a polycrystal's, as Hill's means of Reuss's and Voigt's bounds, and they give the sound speeds and the Debye temperature. The hydrostatic bulk modulus is a single crystal's, in the limit of zero pressure. The minimum conductivity is Cahill's estimate of what vibrations alone would carry in the same solid fully disordered, at high temperature, and isn't the crystal's.", "An elastically stable crystal can still have unstable vibrations.", "The remaining notes are on the crystal's structure and ground state.", "The gap in r²SCAN is typically 20 to 30% too narrow, by our tests."], "values": {"bulk_modulus_GPa": 58.5, "shear_modulus_GPa": 30.7, "young_modulus_GPa": 78.3, "poisson_ratio": 0.28, "elastically_stable": true, "elastic_constants_GPa": {"C11": 99.4, "C12": 30.5, "C13": 38.8, "C22": 123, "C23": 37.4, "C33": 114, "C44": 24.7, "C55": 37.7, "C66": 26.7, "C14": 10.6, "C15": 19.4, "C16": 9.8, "C24": 4.1, "C25": -1.5, "C26": 5.0, "C34": 5.8, "C35": 11.5, "C36": -0.7, "C45": 4.8, "C46": 4.1, "C56": 10.8}, "density_g_per_cm3": 3.74, "hydrostatic_bulk_modulus_GPa": 55.8, "bulk_modulus_bounds_GPa": [55.8, 61.2], "shear_modulus_bounds_GPa": [28.1, 33.2], "universal_anisotropy_index": 1.0, "bulk_over_shear_modulus": 1.91, "young_moduli_along_x_y_z_GPa": [73.8, 104, 90.6], "linear_compressibilities_along_x_y_z_per_TPa": [8.11, 4.67, 5.15], "longitudinal_sound_speed_km_per_s": 5.15, "transverse_sound_speed_km_per_s": 2.86, "mean_sound_speed_km_per_s": 3.19, "debye_temperature_K": 389, "minimum_lattice_thermal_conductivity_W_per_m_K": 1.0}, "structure": {"cell": {"a": 6.812, "b": 6.866, "c": 6.742, "alpha": 94.02, "beta": 109.9, "gamma": 99.83}, "sites": [["Ca", "2i", 0.2476, 0.3464, 0.3092], ["Ca", "2i", 0.2501, 0.8794, 0.5956], ["As", "2i", 0.2764, 0.3659, 0.7922], ["As", "2i", 0.2823, 0.8298, 0.1296], ["O", "2i", 0.1176, 0.8189, 0.8787], ["O", "2i", 0.1187, 0.201, 0.5649], ["O", "2i", 0.1945, 0.6601, 0.2623], ["O", "2i", 0.3489, 0.0471, 0.2938], ["O", "2i", 0.3962, 0.5377, 0.6701], ["O", "2i", 0.4698, 0.1887, 0.8778]], "relaxed_in": "r²SCAN", "starting_structure": "a guess, made by putting other elements into another crystal's structure, and relaxing or resizing it with learned potentials"}, "ground_state": {"method": "r²SCAN", "program": "dft", "energy_above_hull_meV_per_atom": 0, "magnetic_order": "none"}, "run_times": {"this_property": ["r²SCAN relaxation in a fixed cell for the elastic constants, 13 runs (20 atoms, 80 k-points): from 20 s (4 steps) to 40 s (7 steps) on 16 vCPUs (AMD EPYC), summing to 6.2 min."]}}